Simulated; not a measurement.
{"material": "I4/mmm HfH₂(112) on P-4m2 InGaP₂(100) [zincblende (110)]", "family": "metals on semiconductors and insulators", "design": {"substrate": "InGaP2", "film": "HfH2", "fit": 1}, "method": "One abrupt interface between two stoichiometric slabs in vacuum, at 0 K, with the film strained to the substrate. Indices are on the axes of each space group's standard setting. Each crystal was relaxed beforehand in r²SCAN+rVV10 in VASP. The learned potential PET-MAD ranked its faces and endings, and with D3 chose the arrangement, and but for magnetic metals and some other magnets set the film's thinning and inner displacements and each slab's far face, which DFT holds as they are. r²SCAN+rVV10 in our DFT code (PAW, 480 eV, dipole correction) relaxed up to 6 Å on each side of the interface, and the same atoms of each slab alone, for up to three pairs of endings. The values are those of the pair with the highest work of separation less the cost of its two cuts, which is the potential's less what the bare slabs gain in DFT. Band edges are those of the unstrained bulk crystals in HSE06, plus any spin–orbit shift from r²SCAN in VASP, lined up by the atoms' potentials in each slab's middle, and followed to the interface along any field there.", "check_against_measurements": {"summary": "The barriers were compared with published measurements on 249 pairs, whatever face was measured and with a pair's two barriers related by its measured gap, and were 0.45 eV off for electrons and 0.53 for holes (root mean square), with the largest misses on wide gaps. Their differences between two substrates under one metal beat predicting none, though for electrons only narrowly without the gaps of over 5 eV, but those between two metals on one substrate didn't: they were 0.44 eV off against 0.38, though 70% of those measured at 0.2 eV or more had the right sign. The works were compared with those of 62 pairs, mostly from liquid drops on ceramics or glass and then raised by 28% (the median by which the solid metals' calculated surface energies exceed their liquids' measured surface tensions), and were 0.76 J/m² too high on average, most of all on nitrides, SiC and diamond, and their differences were worse than predicting none (1.04 against 0.54 J/m²). The dipole is unchecked. Where two metals' barriers were calculated to differ by 0.65 eV or more, the measured difference was typically a third of that, so a ranking of metals is the calculation's, and may not hold in real contacts. The 25 electron barriers that were calculated at 0.6 eV or less, with 1.5 eV or more for holes, were 0.5 eV too low on average. About a fifth of the library was added after this comparison: most of its magnets, ordered alloys and semimetals, every crystal of over 24 atoms, and those with Pr, Nd or a noble gas. Eleven electron barriers with those metals, seven of them Cr's, were then 0.77 eV off, or 0.43 without Cr on BN, which was 2.2 eV too low. Three more were stopped unfinished.", "properties": {"electron barrier": {"bar": "missed, with an error in a change of substrate of 0.63 eV, against a bar of 0.40 and 1.31 for predicting no change", "least_change_taken_as_resolved": "0.65 eV"}, "hole barrier": {"bar": "missed, with an error in a change of substrate of 0.80 eV, against a bar of 0.40 and 1.71 for predicting no change", "least_change_taken_as_resolved": "0.8 eV"}}, "failed": {"a barrier's change between two metals on one substrate": "an error of 0.44 eV, against a bar of 0.40 and 0.38 for predicting no change", "work of separation": "an error in a change of 1.04 J/m², against a bar of 0.45 and 0.54 for predicting no change"}}, "known_limit": "Against measurements of liquid metals on crystals with a gap, this method's works of separation did worse than predicting no change. They are those of ideal, clean faces, and can be many times the measured ones, above all on diamond, SiC and nitrides.", "warnings": ["Under this face, InGaP₂'s ordered cell has planes with unlike shares of In and Ga, where a random alloy's are alike. So its bare levels and the values belong to this ordering and ending, and needn't be the alloy's.", "InGaP₂ is a small ordered cell, which stands for a crystal whose mixed atoms are usually disordered. Its gap and band edges may differ from a random one's by a few tenths of an eV.", "Nothing tests how far the two crystals would react in time, or whether this interface could be grown. Other faces, endings or oxygen contents can give very different values."], "substrate": {"formula": "InGaP2", "space_group": "P-4m2", "lattice_lengths_A": [3.985, 3.985, 5.709], "face": "(100)", "cells_in_the_ending": 1, "outer_planes_before_relaxing": "GaP, InP at 2.0 Å", "on_the_relaxed_bare_face": "each element's outermost atom lies at a depth of 0.0 Å for P, 0.7 Å for Ga and 2.1 Å for In", "hse06_gap_eV": 1.78, "r2scan_rvv10_gap_without_spin_orbit_coupling_eV": 1.39, "spin_orbit_coupling_included": true, "bare_ionisation_energy_eV": 5.76, "bare_electron_affinity_eV": 3.98}, "film": {"formula": "HfH2", "space_group": "I4/mmm", "lattice_lengths_A": [3.45, 3.45, 4.309], "face": "(112)", "cells_in_the_ending": 1, "outer_planes_before_relaxing": "HfH₂, HfH₂ at 1.6 Å", "on_the_relaxed_bare_face": "each element's outermost atom lies at a depth of 0.0 Å for H and 0.3 Å for Hf", "note": "The lattice lengths are the unstrained crystal's, and the bare levels the strained film's.", "bare_work_function_eV": 3.38}, "fit": "3 cells of HfH₂(112) on 2 of InGaP₂(100), with [1-31] along [001], in 45.5 Å² and 111 atoms; the film is strained by +0.5% and −4.9% in the plane and +3.5% along its normal", "values": {"electron_barrier_eV": 1.06, "hole_barrier_eV": 0.72, "work_of_separation_J_per_m2": 1.82, "shortest_distance_across_A": 2.48, "interface_dipole_eV": -1.66}, "standard_errors": {"work_of_separation_J_per_m2": 0.01, "electron_barrier_eV": 0.07, "hole_barrier_eV": 0.07, "interface_dipole_eV": 0.1}, "definitions": {"electron_barrier_eV": "The substrate's conduction edge less the Fermi level.", "hole_barrier_eV": "The Fermi level less the substrate's valence edge.", "work_of_separation_J_per_m2": "The energy to part the interface into two relaxed slabs, with the film still strained.", "shortest_distance_across_A": "The shortest distance between an atom of the substrate and one of the film.", "interface_dipole_eV": "How far joining raises the film's levels against the substrate's, from where a common vacuum level puts them.", "standard_errors": "Rough allowances for tied endings, a field in a slab, charge in r²SCAN's bands or a semimetal's gap on the k-mesh. They aren't statistical, and leave out the method's own error."}, "search": ["the learned potential PET-MAD, with D3's dispersion, relaxed 32 placings of 2 pairs of endings, and has a work of separation of 1.93 J/m² for this one", "InGaP₂ ends, before relaxing and in one cell of its face, in GaP, InP at 2.0 Å", "HfH₂ ends, before relaxing and in one cell of its face, in HfH₂, HfH₂ at 1.6 Å", "InGaP₂'s indices are on its ordered cell's axes, and its (100) is the (110) face of its parent zincblende"], "other_endings": ["in the same DFT with InGaP₂ ending in InP, GaP at 2.0 Å, which ranks 0.02 J/m² behind: electron barrier 1.20 eV, hole barrier 0.58 eV, dipole −1.46 eV and work of separation 1.80 J/m², with a bare ionisation energy of 5.42 eV for InGaP₂ and Hf–P nearest across (its joined cell's furthest atom, of Hf, moved 0.41 Å)", "another pair of endings ties with the first, in this ranking or in the potential's alone, so its values could have come first"], "bonding": "shortest distance across 2.48 Å (H–Ga, the film's atom first); contacts within 1.17 times their covalent radii and 0.7 Å of both atoms' shortest: Hf–P 6.6 per nm² at 2.55–2.67 Å, Hf–Ga 6.6 per nm² at 2.70–3.17 Å", "structure": {"cell_A": [[0.0, 5.709, 0.0], [-7.969, 0.0, 0.0], [0.0, 0.0, 48.0]], "symbols": "In P Ga P In P Ga P In P Ga P In P Ga P In P Ga P In P Ga P In P Ga P In P Ga P In P Ga P In P Ga P In P Ga P In P Ga P Hf H H Hf H H Hf H H Hf H H Hf H H Hf H H Hf H H Hf H H Hf H H Hf H H Hf H H Hf H H Hf H H Hf H H Hf H H Hf H H Hf H H Hf H H Hf H H Hf H H Hf H H", "substrate_atoms": 48, "positions_from_the_learned_potential_A": [[-3.99, 5.31, 7.29], [-2.0, 3.95, 6.72], [-1.99, 2.84, 8.83], [-3.98, 1.53, 8.86], [-3.98, 5.7, 10.89], [-1.99, 4.13, 10.86], [-1.99, 2.85, 12.86], [-3.98, 1.55, 12.86], [-3.98, 0.0, 14.85], [-1.99, 4.16, 14.85], [-1.99, 2.85, 16.85], [-3.98, 1.55, 16.85], [-3.98, 0.0, 18.84], [-1.99, 4.16, 18.84], [-1.99, 2.85, 20.83], [-3.98, 1.55, 20.83], [-3.98, 0.0, 22.82], [-1.99, 4.16, 22.82], [-1.98, 2.85, 24.79], [-3.97, 1.55, 24.81], [-4.03, 5.65, 26.77], [-1.97, 4.16, 26.79], [-2.03, 2.83, 28.74], [-4.05, 1.54, 28.71], [-0.01, 5.31, 7.29], [-5.98, 3.95, 6.72], [-5.98, 2.84, 8.83], [-7.97, 1.53, 8.86], [-7.97, 5.7, 10.89], [-5.98, 4.13, 10.86], [-5.98, 2.85, 12.86], [0.0, 1.55, 12.86], [0.0, 0.0, 14.85], [-5.98, 4.16, 14.85], [-5.98, 2.85, 16.85], [0.0, 1.55, 16.85], [0.0, 0.0, 18.84], [-5.98, 4.16, 18.84], [-5.98, 2.85, 20.83], [0.0, 1.55, 20.83], [0.0, 0.0, 22.82], [-5.98, 4.16, 22.82], [-5.99, 2.83, 24.78], [-0.01, 1.53, 24.86], [-7.96, 0.06, 26.94], [-6.04, 4.14, 26.73], [-5.95, 3.09, 28.84], [-7.45, 1.22, 29.17], [-1.63, 2.47, 40.94], [-2.24, 0.58, 41.28], [-0.96, 4.41, 41.28], [-1.41, 5.48, 39.53], [-7.39, 5.48, 39.41], [-0.75, 1.66, 39.41], [-1.23, 2.75, 37.74], [-1.86, 0.82, 37.79], [-0.59, 4.68, 37.79], [-1.08, 0.0, 36.11], [-7.04, 5.7, 36.11], [-0.43, 1.92, 36.11], [-0.95, 2.95, 34.42], [-1.57, 1.02, 34.42], [-0.28, 4.85, 34.45], [-0.81, 0.11, 32.74], [-6.77, 0.16, 32.71], [-0.18, 2.04, 32.76], [-0.54, 2.93, 30.96], [-1.43, 1.11, 31.13], [-0.16, 4.89, 31.02], [-4.28, 0.57, 40.94], [-4.9, 4.39, 41.28], [-3.61, 2.5, 41.28], [-4.06, 3.58, 39.53], [-2.07, 3.58, 39.41], [-3.41, 5.46, 39.41], [-3.89, 0.85, 37.74], [-4.52, 4.63, 37.79], [-3.25, 2.78, 37.79], [-3.73, 3.81, 36.11], [-1.72, 3.8, 36.11], [-3.08, 0.01, 36.11], [-3.58, 1.06, 34.45], [-4.24, 4.85, 34.42], [-2.96, 2.99, 34.4], [-3.49, 4.03, 32.68], [-1.45, 3.92, 32.71], [-2.82, 0.19, 32.75], [-3.4, 1.27, 31.14], [-4.11, 5.05, 31.01], [-2.63, 3.1, 31.15], [-6.94, 4.38, 40.94], [-7.55, 2.48, 41.28], [-6.27, 0.6, 41.28], [-6.72, 1.67, 39.53], [-4.73, 1.68, 39.41], [-6.07, 3.56, 39.41], [-6.54, 4.65, 37.74], [-7.18, 2.73, 37.79], [-5.9, 0.87, 37.79], [-6.39, 1.91, 36.11], [-4.38, 1.9, 36.11], [-5.74, 3.82, 36.11], [-6.24, 4.87, 34.42], [-6.91, 2.96, 34.46], [-5.59, 1.06, 34.45], [-6.12, 2.13, 32.8], [-4.13, 2.12, 32.78], [-5.5, 4.07, 32.71], [-6.14, 5.18, 30.85], [-6.6, 3.19, 31.19], [-5.42, 1.32, 31.14]], "relaxed_positions_A": [[-3.99, 5.31, 7.29], [-2.0, 3.95, 6.72], [-1.99, 2.84, 8.83], [-3.98, 1.53, 8.86], [-3.98, 5.7, 10.89], [-1.99, 4.13, 10.86], [-1.99, 2.85, 12.86], [-3.98, 1.55, 12.86], [-3.98, 0.0, 14.85], [-1.99, 4.16, 14.85], [-1.99, 2.85, 16.85], [-3.98, 1.55, 16.85], [-3.98, 0.0, 18.84], [-1.99, 4.16, 18.84], [-1.99, 2.85, 20.83], [-3.98, 1.55, 20.83], [-3.98, 0.0, 22.82], [-1.99, 4.16, 22.82], [-2.02, 2.86, 24.8], [-4.0, 1.54, 24.84], [-4.08, 5.69, 26.84], [-2.03, 4.18, 26.78], [-2.03, 2.87, 28.75], [-4.11, 1.61, 28.81], [-0.01, 5.31, 7.29], [-5.98, 3.95, 6.72], [-5.98, 2.84, 8.83], [-7.97, 1.53, 8.86], [-7.97, 5.7, 10.89], [-5.98, 4.13, 10.86], [-5.98, 2.85, 12.86], [0.0, 1.55, 12.86], [0.0, 0.0, 14.85], [-5.98, 4.16, 14.85], [-5.98, 2.85, 16.85], [0.0, 1.55, 16.85], [0.0, 0.0, 18.84], [-5.98, 4.16, 18.84], [-5.98, 2.85, 20.83], [0.0, 1.55, 20.83], [0.0, 0.0, 22.82], [-5.98, 4.16, 22.82], [-6.01, 2.83, 24.78], [-0.04, 1.55, 24.84], [-8.0, 0.06, 26.89], [-6.06, 4.15, 26.71], [-6.12, 3.13, 28.84], [-7.47, 1.14, 29.14], [-1.49, 2.51, 41.05], [-2.1, 0.62, 41.39], [-0.82, 4.45, 41.39], [-1.27, 5.52, 39.64], [-7.25, 5.52, 39.52], [-0.62, 1.69, 39.52], [-1.09, 2.79, 37.85], [-1.72, 0.86, 37.9], [-0.45, 4.72, 37.9], [-0.94, 0.04, 36.22], [-6.9, 5.74, 36.22], [-0.29, 1.95, 36.22], [-0.82, 2.99, 34.52], [-1.45, 1.05, 34.51], [-0.17, 4.89, 34.53], [-0.75, 0.11, 32.81], [-6.7, 0.16, 32.83], [-0.12, 2.05, 32.88], [-0.47, 2.79, 30.97], [-1.43, 1.03, 31.18], [-0.2, 4.83, 31.11], [-4.15, 0.61, 41.05], [-4.76, 4.42, 41.39], [-3.47, 2.54, 41.39], [-3.92, 3.61, 39.64], [-1.94, 3.62, 39.52], [-3.27, 5.5, 39.52], [-3.75, 0.88, 37.85], [-4.38, 4.67, 37.9], [-3.11, 2.81, 37.9], [-3.59, 3.85, 36.22], [-1.58, 3.84, 36.22], [-2.95, 0.05, 36.22], [-3.46, 1.09, 34.54], [-4.12, 4.88, 34.52], [-2.84, 3.01, 34.51], [-3.4, 4.02, 32.76], [-1.39, 3.92, 32.82], [-2.76, 0.19, 32.85], [-3.41, 1.23, 31.23], [-4.14, 5.02, 31.11], [-2.59, 3.06, 31.23], [-6.8, 4.41, 41.05], [-7.42, 2.52, 41.39], [-6.13, 0.64, 41.39], [-6.58, 1.71, 39.64], [-4.59, 1.72, 39.52], [-5.93, 3.6, 39.52], [-6.4, 4.69, 37.85], [-7.04, 2.76, 37.9], [-5.76, 0.91, 37.9], [-6.25, 1.94, 36.22], [-4.24, 1.93, 36.22], [-5.6, 3.86, 36.22], [-6.12, 4.9, 34.52], [-6.79, 2.98, 34.56], [-5.49, 1.09, 34.54], [-6.06, 2.15, 32.86], [-4.05, 2.11, 32.88], [-5.41, 4.04, 32.84], [-6.23, 5.27, 30.89], [-6.55, 3.21, 31.28], [-5.4, 1.33, 31.21]], "largest_force_eV_per_A": 0.067}, "run_times": ["structure search with the learned potential PET-MAD and D3 (111 atoms): 163 s on 16 vCPUs (Intel Xeon).", "r²SCAN+rVV10 potentials and edges of a bulk crystal in our DFT code (4 atoms): 5 s on 16 vCPUs (AMD EPYC).", "HSE06 band edges of a bulk crystal in our DFT code (4 atoms): 8 s on 16 vCPUs (AMD EPYC).", "r²SCAN+rVV10 relaxation of a slab in our DFT code, 5 runs (48 to 111 atoms): 44 to 662 s each on 16 vCPUs (Intel Xeon).", "r²SCAN+rVV10 single point of a slab in our DFT code, 5 runs (48 to 111 atoms): 49 to 534 s each on 16 vCPUs (Intel Xeon)."]}